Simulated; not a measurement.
{"property": "wetting of a surface by a metal: the energies of its first pseudomorphic layers", "metal": "Hf", "substrate": "Nb(100)", "series": ["Whole layers on Nb(100), by the metal", "Whole layers of Hf, by the substrate"], "slab": "The slab was cut from the bulk crystal, and its lowest 2 atoms are held. Its cell has 10 atoms.", "method": "Plane-wave PAW DFT, with a dipole correction, a 15×15 k-mesh and 0.15 eV of Gaussian smearing, from which the energies are extrapolated to none. r²SCAN+rVV10 (cutoff 450 eV) chose the structures. PBEsol (420 eV), rev-vdW-DF2 (420 eV) and RPBE (420 eV) relaxed those again wherever they give a value, with no wider search. Each of these has its own lattice constant. In the DFT code each final energy had a search for lower electronic states with collinear spins, which doesn't try every magnetic order. There is no spin–orbit, zero-point or thermal term, and no vibrations were calculated. The free atom is in each method's lowest state, which needn't be the real atom's.", "search": "Each layer has one atom in the face's smallest cell. It was relaxed from each deep hollow of the best stack so far. Each method then relaxed the best again from a shifted start with no symmetry, while the other places may be saddles. The buried layer began as the first, with its atom and the substrate's top one swapped. The face's smallest cell allows nothing with a longer period, such as a slightly denser or looser layer, a dislocation, a ripple, or an alloy or antiferromagnetic order within a layer, any of which could lie lower. The clean face is unreconstructed too, which favours wetting where the real one reconstructs.", "definitions": "A layer's energy is the best stack's with it less the best without it, for each atom, over the unstrained bulk metal. If the first is negative, a whole layer is lower than large islands on this bare surface, so the metal wets it in equilibrium. If it's positive, this pseudomorphic layer alone doesn't wet.", "known_errors": "This method missed our own mark against measurements. In r²SCAN+rVV10 the first layer's sign gave the observed growth in 29 of 35 pairs, and wrongly said 'wets' in 1 and 'does not wet' in 5, while guessing that metals alone are wetted gets 29. Most of the latter misses are cobalt's. Real growth needn't be in equilibrium, and no nitride or carbide was among those pairs. On twelve of their own faces, metals' layers, which should be zero, were within 0.04 eV of it (about 1% of their cohesive energies). The smallest cell can hold a layer that isn't stable. Growing a stack layer by layer can miss a lower one. ", "layers'_energies_over_the_bulk_metal_eV": {"layer 1": {"r²SCAN+rVV10": -0.54, "PBEsol": -0.59, "rev-vdW-DF2": -0.57, "RPBE": -0.49}, "layer 2": {"r²SCAN+rVV10": 0.25, "PBEsol": 0.23, "rev-vdW-DF2": 0.22, "RPBE": 0.24}, "layer 3": {"r²SCAN+rVV10": 0.09, "PBEsol": 0.08, "rev-vdW-DF2": 0.08, "RPBE": 0.07}}, "agreement_on_the_sign": {"layer 1": "all 4 methods agree", "layer 2": "all 4 methods agree", "layer 3": "all 4 methods agree"}, "first_layer's_change_of_the_surface_energy_J_per_m2": {"r²SCAN+rVV10": -0.79, "PBEsol": -0.89, "rev-vdW-DF2": -0.85, "RPBE": -0.7}, "first_layer's_binding_against_free_atoms_eV": {"r²SCAN+rVV10": 7.22, "PBEsol": 7.65, "rev-vdW-DF2": 7.05, "RPBE": 6.38}, "first_layer_buried_under_the_substrate's_top_layer_over_lying_on_it_eV": {"r²SCAN+rVV10": 0.89, "PBEsol": 0.92, "rev-vdW-DF2": 0.88, "RPBE": 0.85}, "free_atom's_unpaired_electrons": {"r²SCAN+rVV10": 2.0, "PBEsol": 2.0, "rev-vdW-DF2": 2.0, "RPBE": 2.0}, "bulk_metal_cohesive_energy_eV": {"r²SCAN+rVV10": 6.69, "PBEsol": 7.06, "rev-vdW-DF2": 6.48, "RPBE": 5.89}, "in_r²SCAN+rVV10": {"surface_cell_ang": [[3.294, 0.0], [0.0, 3.294]], "bulk_metal": "hcp, with a = 3.186 Å and c = 5.025 Å", "principal_strains_of_the_layers_percent": {"against fcc (100) at the same volume per atom": [4.6, 4.6]}, "clean_slab": {"work_function_eV": 3.65}, "with 1 layer": {"neighbours_beneath_from_the_first_layer_up": ["4 Nb at 2.87 Å and 1 Nb at 3.28 Å, and straight above Nb at a depth of 3.28 Å"], "bader_charges_from_the_first_layer_up_e": [0.29], "Hirshfeld_moments_from_the_first_layer_up_muB": [0.0], "top_layer's_d_band_centre_within_-10_to_8_eV_of_the_Fermi_level_eV": 1.76, "work_function_eV": 3.5, "atoms_ang": ["Nb 0.000 0.000 2.000", "Nb 1.647 1.647 3.647", "Nb 0.000 0.000 5.245", "Nb 1.648 1.648 6.950", "Nb 0.001 0.001 8.574", "Nb 1.648 1.648 10.225", "Nb 0.002 0.002 11.879", "Nb 1.649 1.649 13.518", "Nb 0.003 0.003 15.195", "Nb 1.650 1.650 16.803", "Hf 3.296 3.296 18.478"]}, "with 2 layers": {"neighbours_beneath_from_the_first_layer_up": ["4 Nb at 2.99 Å and 1 Nb at 3.43 Å, and straight above Nb at a depth of 3.43 Å", "4 Hf at 3.01 Å, and straight above Nb at a depth of 3.78 Å"], "bader_charges_from_the_first_layer_up_e": [0.51, -0.23], "Hirshfeld_moments_from_the_first_layer_up_muB": [0.01, 0.39], "top_layer's_d_band_centre_within_-10_to_8_eV_of_the_Fermi_level_eV": 1.78, "work_function_eV": 3.92, "atoms_ang": ["Nb 0.000 0.000 2.000", "Nb 1.647 1.647 3.647", "Nb 0.000 0.000 5.247", "Nb 1.646 1.646 6.947", "Nb -0.001 -0.001 8.573", "Nb 1.645 1.645 10.229", "Nb -0.003 -0.003 11.868", "Nb 1.641 1.641 13.525", "Nb -0.009 -0.009 15.186", "Nb 1.633 1.633 16.741", "Hf 3.279 3.279 18.614", "Hf 4.926 4.926 20.518"]}, "with 3 layers": {"neighbours_beneath_from_the_first_layer_up": ["4 Nb at 2.95 Å and 1 Nb at 3.37 Å, and straight above Nb at a depth of 3.37 Å", "4 Hf at 3.17 Å, and straight above Nb at a depth of 3.95 Å", "4 Hf at 3.01 Å, and straight above Hf at a depth of 4.06 Å"], "Hirshfeld_moments_from_the_first_layer_up_muB": [0.05, 0.05, 0.45], "top_layer's_d_band_centre_within_-10_to_8_eV_of_the_Fermi_level_eV": 1.72, "work_function_eV": 4.12, "atoms_ang": ["Nb 0.000 0.000 2.000", "Nb 1.647 1.647 3.647", "Nb 0.000 0.000 5.247", "Nb 1.647 1.647 6.947", "Nb 0.001 0.001 8.571", "Nb 1.648 1.648 10.226", "Nb 0.000 0.000 11.871", "Nb 1.645 1.645 13.517", "Nb -0.004 -0.004 15.186", "Nb 1.641 1.641 16.754", "Hf 3.288 3.288 18.561", "Hf 4.935 4.935 20.707", "Hf 6.582 6.582 22.617"]}, "with the buried layer": {"top_atoms_ang": ["Nb 1.652 1.652 13.528", "Nb 0.015 0.015 15.139", "Hf 1.662 1.662 16.950", "Nb 3.309 3.309 18.679"]}}, "run_times": ["r²SCAN+rVV10 relaxation of a bulk metal in the DFT code, 2 runs (1 to 2 atoms): 10 to 16 s each on 8 vCPUs (AMD EPYC).", "r²SCAN+rVV10 relaxation of a clean slab (10 atoms): 132 s on 16 vCPUs (AMD EPYC).", "r²SCAN+rVV10 relaxation of whole layers, with the search for lower states, in the DFT code, 4 runs (11 to 13 atoms): 314 to 1,308 s each on 8 vCPUs (AMD EPYC).", "r²SCAN+rVV10 relaxation of whole layers from a shifted start, with no symmetry, in the DFT code, 8 runs (11 to 13 atoms): 127 to 964 s each on 8 vCPUs (AMD EPYC).", "PBEsol relaxation of a bulk metal in the DFT code, 2 runs (1 to 2 atoms): 8 to 10 s each on 8 vCPUs (AMD EPYC).", "PBEsol relaxation of a clean slab (10 atoms): 10 s on 16 vCPUs (AMD EPYC).", "PBEsol relaxation of whole layers, with the search for lower states, in the DFT code, 4 runs (11 to 13 atoms): 124 to 284 s each on 8 vCPUs (AMD EPYC).", "PBEsol relaxation of whole layers from a shifted start, with no symmetry, in the DFT code, 4 runs (11 to 13 atoms): 69 to 529 s each on 8 vCPUs (AMD EPYC).", "rev-vdW-DF2 relaxation of a bulk metal in the DFT code, 2 runs (1 to 2 atoms): 9 to 12 s each on 8 vCPUs (AMD EPYC).", "rev-vdW-DF2 relaxation of a clean slab (10 atoms): 12 s on 16 vCPUs (AMD EPYC).", "rev-vdW-DF2 relaxation of whole layers, with the search for lower states, in the DFT code, 4 runs (11 to 13 atoms): 156 to 679 s each on 8 vCPUs (AMD EPYC).", "rev-vdW-DF2 relaxation of whole layers from a shifted start, with no symmetry, in the DFT code, 4 runs (11 to 13 atoms): 80 to 639 s each on 8 vCPUs (AMD EPYC).", "RPBE relaxation of a bulk metal in the DFT code, 2 runs (1 to 2 atoms): 8 to 22 s each on 8 vCPUs (AMD EPYC).", "RPBE relaxation of a clean slab (10 atoms): 11 s on 16 vCPUs (AMD EPYC).", "RPBE relaxation of whole layers, with the search for lower states, in the DFT code, 4 runs (11 to 13 atoms): 136 to 373 s each on 8 vCPUs (AMD EPYC).", "RPBE relaxation of whole layers from a shifted start, with no symmetry, in the DFT code, 4 runs (11 to 13 atoms): 79 to 341 s each on 8 vCPUs (AMD EPYC).", "r²SCAN+rVV10 single point of a clean slab, with the search for lower states, in the DFT code (10 atoms): 108 s on 16 vCPUs (AMD EPYC).", "r²SCAN+rVV10 states of a free atom in the DFT code (1 atoms): 61 s on 8 vCPUs (AMD EPYC).", "PBEsol single point of a clean slab, with the search for lower states, in the DFT code (10 atoms): 41 s on 16 vCPUs (AMD EPYC).", "PBEsol states of a free atom in the DFT code (1 atoms): 22 s on 8 vCPUs (AMD EPYC).", "rev-vdW-DF2 single point of a clean slab, with the search for lower states, in the DFT code (10 atoms): 47 s on 16 vCPUs (AMD EPYC).", "rev-vdW-DF2 states of a free atom in the DFT code (1 atoms): 70 s on 8 vCPUs (Intel Xeon).", "RPBE single point of a clean slab, with the search for lower states, in the DFT code (10 atoms): 49 s on 16 vCPUs (AMD EPYC).", "RPBE states of a free atom in the DFT code (1 atoms): 27 s on 8 vCPUs (AMD EPYC)."]}